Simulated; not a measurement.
{"series": "Reactions with SiH2Cl2 in the gas: exchange of ligands, by its Si–H, at a precursor's CH2CHCH2", "what_changes": "the precursor, which may be a fragment of one or the product of its earlier exchanges, and may never have been made", "about": "These values are gathered from the members' own records, and the series may have further members that aren't given here. A pair of members is compared in the methods that have both. The methods disagree on it if two put it in opposite orders, each by more than any stated margin, and it's otherwise too close to tell if one is within that margin. Signs are counted likewise. A percentage is null where the mean size is within the margin. Agreement between methods doesn't show that they're right.", "quantities": [{"quantity": "the reaction's enthalpy at 298 K, in kJ/mol", "methods_and_checks": ["Single points in def2-TZVPD in PySCF, on ωB97X-D3(BJ) structures (or in a few cases ωB97X-V's) that the learned potential OrbMol-v2 proposed, with harmonic thermal terms. Each is one reaction of free molecules in the gas, which was listed by rule, and the pair may react faster in another way. Against measurements on small molecules, ωB97M-V missed three of our five marks. Its reaction enthalpies are off by 7 kJ/mol on average (8%) in 27 cases with no transition metal, which passed, and by 20 (24%) in 14 with one, which missed. Its 16 rates of abstraction are off threefold on average, which passed. Its 12 other rates are off twentyfold, and their changes between like cases by 106%, which missed. The worst are its only two of transition metals: Ti(NMe2)4 with NH3 is ten million times too slow, for no known reason, and Fe(CO)4 with H2, which changes spin, 20,000 times too fast. Its 20 activation energies are off by 7 kJ/mol (42%), which missed. In that order CCSD(T), which lacks that Ti case, is off by 6%, 16%, elevenfold, eightfold and 21%. Four more cases have no calculated rate. Nearly all the rates are of silanes and germanes, and none is of Mo, W, Ru, Rh or Ir, nor of an exchange between centres, a silylation, an addition to an oxo or a transfer of O."], "members": [{"member": "Co(CH2CHCH2)(CO)3 + SiH2Cl2 → CoH(CO)3 + SiHCl2CH2CHCH2", "note": "Its own record has doubts.", "ωB97M-V": 46.5, "PW6B95-D3(BJ)": 46.9, "PBE0-D3(BJ)": 48.7, "r²SCAN-D4": 79.6}, {"member": "Mo(CH2CHCH2)Cp(CO)2 + SiH2Cl2 → MoHCp(CO)2 + SiHCl2CH2CHCH2 (Cp is cyclopentadienyl, C5H5)", "note": "Its own record has doubts.", "ωB97M-V": 125.5, "PW6B95-D3(BJ)": 133.1, "PBE0-D3(BJ)": 133.6, "r²SCAN-D4": 135.2}, {"member": "Ni(CH2CHCH2)Cp + SiH2Cl2 → NiHCp + SiHCl2CH2CHCH2 (Cp is cyclopentadienyl, C5H5) (NiHCp as a triplet)", "note": "Its own record has doubts.", "ωB97M-V": 74.1, "PW6B95-D3(BJ)": 81.4, "PBE0-D3(BJ)": 75.0, "r²SCAN-D4": 121.6}, {"member": "Rh(CH2CHCH2)3 + SiH2Cl2 → RhH(CH2CHCH2)2 + SiHCl2CH2CHCH2", "note": "Its own record has doubts.", "ωB97M-V": 5.3, "PW6B95-D3(BJ)": 9.2, "PBE0-D3(BJ)": 3.5, "r²SCAN-D4": 9.7}], "agreement": {"margin": 4.0, "all methods": {"on_each_member's_sign": {"agree": 3, "disagree": 0, "too_close_to_tell": 1}, "on_each_pair's_order": {"agree": 6, "disagree": 0}}, "PW6B95-D3(BJ) against ωB97M-V": {"on_each_member's_sign": {"agree": 4, "disagree": 0}, "on_each_pair's_order": {"agree": 6, "disagree": 0}, "mean_difference": 4.8, "mean_absolute_difference_as_percent_of_the_mean_size": 7.6, "mean_absolute_difference_in_changes_between_members_as_percent_of_their_mean_size": 6.4}, "PBE0-D3(BJ) against ωB97M-V": {"on_each_member's_sign": {"agree": 3, "disagree": 0, "too_close_to_tell": 1}, "on_each_pair's_order": {"agree": 6, "disagree": 0}, "mean_difference": 2.35, "mean_absolute_difference_as_percent_of_the_mean_size": 5.2, "mean_absolute_difference_in_changes_between_members_as_percent_of_their_mean_size": 8.0}, "r²SCAN-D4 against ωB97M-V": {"on_each_member's_sign": {"agree": 4, "disagree": 0}, "on_each_pair's_order": {"agree": 6, "disagree": 0}, "mean_difference": 23.7, "mean_absolute_difference_as_percent_of_the_mean_size": 37.7, "mean_absolute_difference_in_changes_between_members_as_percent_of_their_mean_size": 39.3}}}, {"quantity": "the enthalpy of the fastest path's highest saddle over the free reactants at 298 K, in kJ/mol", "methods_and_checks": ["Single points in def2-TZVPD in PySCF, on ωB97X-D3(BJ) structures (or in a few cases ωB97X-V's) that the learned potential OrbMol-v2 proposed, with harmonic thermal terms. Each is one reaction of free molecules in the gas, which was listed by rule, and the pair may react faster in another way. Against measurements on small molecules, ωB97M-V missed three of our five marks. Its reaction enthalpies are off by 7 kJ/mol on average (8%) in 27 cases with no transition metal, which passed, and by 20 (24%) in 14 with one, which missed. Its 16 rates of abstraction are off threefold on average, which passed. Its 12 other rates are off twentyfold, and their changes between like cases by 106%, which missed. The worst are its only two of transition metals: Ti(NMe2)4 with NH3 is ten million times too slow, for no known reason, and Fe(CO)4 with H2, which changes spin, 20,000 times too fast. Its 20 activation energies are off by 7 kJ/mol (42%), which missed. In that order CCSD(T), which lacks that Ti case, is off by 6%, 16%, elevenfold, eightfold and 21%. Four more cases have no calculated rate. Nearly all the rates are of silanes and germanes, and none is of Mo, W, Ru, Rh or Ir, nor of an exchange between centres, a silylation, an addition to an oxo or a transfer of O."], "members": [{"member": "Co(CH2CHCH2)(CO)3 + SiH2Cl2 → CoH(CO)3 + SiHCl2CH2CHCH2", "note": "Its own record has doubts.", "ωB97M-V": 95.8, "PW6B95-D3(BJ)": 102.2, "PBE0-D3(BJ)": 97.7, "r²SCAN-D4": 111.3}, {"member": "Mo(CH2CHCH2)Cp(CO)2 + SiH2Cl2 → MoHCp(CO)2 + SiHCl2CH2CHCH2 (Cp is cyclopentadienyl, C5H5)", "note": "Its own record has doubts.", "ωB97M-V": 135.0, "PW6B95-D3(BJ)": 129.5, "PBE0-D3(BJ)": 133.0, "r²SCAN-D4": 141.1}, {"member": "Ni(CH2CHCH2)Cp + SiH2Cl2 → NiHCp + SiHCl2CH2CHCH2 (Cp is cyclopentadienyl, C5H5) (NiHCp as a triplet)", "note": "Its own record has doubts.", "ωB97M-V": 71.8, "PW6B95-D3(BJ)": 65.4, "PBE0-D3(BJ)": 57.3, "r²SCAN-D4": 84.1}, {"member": "Rh(CH2CHCH2)3 + SiH2Cl2 → RhH(CH2CHCH2)2 + SiHCl2CH2CHCH2", "note": "Its own record has doubts.", "ωB97M-V": 73.6, "PW6B95-D3(BJ)": 70.2, "PBE0-D3(BJ)": 63.9, "r²SCAN-D4": 74.5}], "agreement": {"margin": 4.0, "all methods": {"on_each_member's_sign": {"agree": 4, "disagree": 0}, "on_each_pair's_order": {"agree": 5, "disagree": 1}}, "PW6B95-D3(BJ) against ωB97M-V": {"on_each_member's_sign": {"agree": 4, "disagree": 0}, "on_each_pair's_order": {"agree": 5, "disagree": 0, "too_close_to_tell": 1}, "mean_difference": -2.22, "mean_absolute_difference_as_percent_of_the_mean_size": 5.8, "mean_absolute_difference_in_changes_between_members_as_percent_of_their_mean_size": 19.1}, "PBE0-D3(BJ) against ωB97M-V": {"on_each_member's_sign": {"agree": 4, "disagree": 0}, "on_each_pair's_order": {"agree": 5, "disagree": 0, "too_close_to_tell": 1}, "mean_difference": -6.07, "mean_absolute_difference_as_percent_of_the_mean_size": 7.5, "mean_absolute_difference_in_changes_between_members_as_percent_of_their_mean_size": 26.9}, "r²SCAN-D4 against ωB97M-V": {"on_each_member's_sign": {"agree": 4, "disagree": 0}, "on_each_pair's_order": {"agree": 5, "disagree": 0, "too_close_to_tell": 1}, "mean_difference": 8.7, "mean_absolute_difference_as_percent_of_the_mean_size": 9.3, "mean_absolute_difference_in_changes_between_members_as_percent_of_their_mean_size": 23.6}}}]}